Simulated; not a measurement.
{"material": "I-42d ZnSnSb₂(110) on F-43m ScNiBi(110)", "family": "junctions of semiconductors and insulators", "design": {"substrate": "ScNiBi", "film": "ZnSnSb2", "fit": 1}, "method": "One abrupt interface between two stoichiometric slabs in vacuum, at 0 K, with the film strained to the substrate. Indices are on the axes of each space group's standard setting. Each crystal was relaxed beforehand in r²SCAN+rVV10 in VASP. The learned potential PET-MAD ranked its faces and endings, and with D3 chose the arrangement, and but for magnetic metals and some other magnets set the film's thinning and inner displacements and each slab's far face, which DFT holds as they are. r²SCAN+rVV10 in our DFT code (PAW, 480 eV, dipole correction) relaxed up to 6 Å on each side of the interface, and the same atoms of each slab alone, for up to three pairs of endings. The values are those of the pair with the highest work of separation less the cost of its two cuts, which is the potential's less what the bare slabs gain in DFT. Band edges are those of the unstrained bulk crystals in HSE06, plus any spin–orbit shift from r²SCAN in VASP, lined up by the atoms' potentials in each slab's middle, and followed to the interface along any field there.", "check_against_measurements": {"summary": "The valence offsets were compared with published measurements on 103 pairs, whatever face was measured, and the conduction offsets on 40, many of them derived from measured gaps. They were 0.91 and 0.93 eV off (root mean square). Half of the valence offsets were within 0.38 eV, but 19 missed by over 1 eV, and the worst by 3.9 eV. Sorted afterwards, those with a face that is said to be made neutral by a partly filled plane, or with a warning of a field, did no better than predicting no change, and those with a gap of over 6 eV were about 1.2 eV off. The work and the dipole are unchecked. About a fifth of the library was added after this comparison: most of its magnets, ordered alloys and semimetals, every crystal of over 24 atoms, and those with Pr, Nd or a noble gas.", "properties": {"valence offset": {"bar": "missed, with a mean error in a change of 0.92 eV, against a bar of 0.35 and 1.76 for predicting no change", "least_change_taken_as_resolved": "0.95 eV"}, "conduction offset": {"bar": "missed, with a mean error in a change of 0.70 eV, against a bar of 0.35 and 1.42 for predicting no change", "least_change_taken_as_resolved": "0.95 eV"}}}, "known_limit": "Our DFT code often warns that a k-mesh, which is shifted off Γ, lacks the crystal's symmetry. For 107 bulk crystals with that warning, the HSE06 gaps were within 0.1 eV of VASP's. Its effect on the slabs is untested.", "warnings": ["Spin–orbit coupling may close or invert ScNiBi's gap, which these edges don't allow for, so they may be out by a few tenths of an eV.", "Nothing tests how far the two crystals would react in time, or whether this interface could be grown. Other faces, endings or oxygen contents can give very different values."], "caution": "Some of these results are doubtful; see the notes after them.", "substrate": {"formula": "ScNiBi", "space_group": "F-43m", "lattice_lengths_A": [6.195, 6.195, 6.195], "face": "(110)", "cells_in_the_ending": 1, "outer_planes_before_relaxing": "ScNiBi, ScNiBi at 2.2 Å", "on_the_relaxed_bare_face": "each element's outermost atom lies at a depth of 0.0 Å for Bi, 0.3 Å for Sc and 0.4 Å for Ni", "hse06_gap_eV": 0.2, "r2scan_rvv10_gap_without_spin_orbit_coupling_eV": 0.26, "spin_orbit_coupling_included": true, "bare_ionisation_energy_eV": 3.84, "bare_electron_affinity_eV": 3.64}, "film": {"formula": "ZnSnSb2", "space_group": "I-42d", "lattice_lengths_A": [6.287, 6.287, 12.616], "face": "(110)", "cells_in_the_ending": 1, "outer_planes_before_relaxing": "ZnSnSb₂, ZnSnSb₂ at 2.3 Å", "on_the_relaxed_bare_face": "each element's outermost atom lies at a depth of 0.0 Å for Sb, 0.8 Å for Sn and 0.9 Å for Zn", "note": "The lattice lengths are the unstrained crystal's, and the bare levels the strained film's.", "hse06_gap_eV": 0.36, "r2scan_rvv10_gap_without_spin_orbit_coupling_eV": 0.23, "spin_orbit_coupling_included": true, "bare_ionisation_energy_eV": 4.57, "bare_electron_affinity_eV": 4.21}, "fit": "1 cell of ZnSnSb₂(110) on 2 of ScNiBi(110), with [1-1-1] along [1-1-2], in 54.3 Å² and 106 atoms; the film is strained by −1.5% and −1.8% in the plane and +1.3% along its normal", "values": {"valence_offset_eV": -0.44, "conduction_offset_eV": -0.28, "work_of_separation_J_per_m2": 1.9, "shortest_distance_across_A": 2.52, "interface_dipole_eV": 0.29, "alignment": "a broken gap (type III), with the lower conduction edge in ZnSnSb₂ and the higher valence edge in ScNiBi"}, "standard_errors": {"valence_offset_eV": 0.2, "conduction_offset_eV": 0.2, "interface_dipole_eV": 0.2}, "definitions": {"valence_offset_eV": "The film's valence edge less the substrate's.", "conduction_offset_eV": "The film's conduction edge less the substrate's.", "work_of_separation_J_per_m2": "The energy to part the interface into two relaxed slabs, with the film still strained.", "shortest_distance_across_A": "The shortest distance between an atom of the substrate and one of the film.", "interface_dipole_eV": "How far joining raises the film's levels against the substrate's, from where a common vacuum level puts them.", "standard_errors": "Rough allowances for tied endings, a field in a slab, charge in r²SCAN's bands or a semimetal's gap on the k-mesh. They aren't statistical, and leave out the method's own error."}, "search": ["the learned potential PET-MAD, with D3's dispersion, relaxed 32 placings, and has a work of separation of 1.88 J/m² for this one", "ScNiBi ends, before relaxing and in one cell of its face, in ScNiBi, ScNiBi at 2.2 Å", "ZnSnSb₂ ends, before relaxing and in one cell of its face, in ZnSnSb₂, ZnSnSb₂ at 2.3 Å"], "other_endings": [], "bonding": "shortest distance across 2.52 Å (Sb–Ni, the film's atom first); contacts within 1.17 times their covalent radii and 0.7 Å of both atoms' shortest: Sb–Ni 3.7 per nm² at 2.52–2.53 Å, Zn–Bi 1.8 per nm² at 2.79 Å, Zn–Sc 1.8 per nm² at 2.81 Å, Sn–Bi 1.8 per nm² at 2.94 Å, Sn–Sc 1.8 per nm² at 3.00 Å, Sb–Sc 7.4 per nm² at 3.03–3.17 Å", "structure": {"cell_A": [[4.381, 6.195, 0.0], [-4.381, 6.195, 0.0], [0.0, 0.0, 60.48]], "symbols": "Sc Ni Bi Sc Ni Bi Sc Ni Bi Sc Ni Bi Sc Ni Bi Sc Ni Bi Sc Ni Bi Sc Ni Bi Sc Ni Bi Sc Ni Bi Sc Ni Bi Sc Ni Bi Sc Ni Bi Sc Ni Bi Sc Ni Bi Sc Ni Bi Sc Ni Bi Sc Ni Bi Sc Ni Bi Sc Ni Bi Sc Ni Bi Sc Ni Bi Sb Zn Sn Sb Sb Zn Sn Sb Sb Zn Sn Sb Sb Zn Sn Sb Sb Zn Sn Sb Sb Zn Sn Sb Sb Zn Sn Sb Sb Zn Sn Sb Sb Zn Sn Sb Sb Zn Sn Sb", "substrate_atoms": 66, "positions_from_the_learned_potential_A": [[-0.0, 0.11, 8.13], [-2.19, 7.84, 8.2], [0.0, 9.36, 7.82], [-2.19, 9.29, 10.15], [0.0, 4.64, 10.19], [-2.19, 6.18, 10.23], [0.0, 0.0, 12.39], [-2.19, 7.75, 12.4], [0.0, 3.1, 12.38], [2.19, 3.1, 14.56], [0.0, 4.65, 14.56], [-2.19, 6.2, 14.56], [-0.0, 6.2, 16.75], [-2.19, 7.74, 16.75], [0.0, 3.1, 16.75], [2.19, 3.1, 18.94], [-0.0, 10.84, 18.94], [-2.19, 6.2, 18.94], [0.0, 0.0, 21.14], [-2.19, 7.74, 21.14], [-0.0, 9.29, 21.14], [2.19, 3.1, 23.33], [0.0, 4.65, 23.33], [-2.19, 6.2, 23.33], [-4.38, 6.2, 25.5], [-2.19, 7.74, 25.49], [-0.0, 3.1, 25.52], [-2.16, 9.29, 27.72], [0.0, 4.64, 27.7], [-2.19, 6.19, 27.67], [4.36, 6.16, 29.82], [-2.17, 7.69, 29.83], [0.0, 3.0, 29.84], [-0.0, 6.3, 8.13], [2.19, 7.84, 8.2], [0.0, 3.16, 7.82], [2.19, 9.29, 10.15], [0.0, 10.83, 10.19], [2.19, 6.18, 10.23], [0.0, 6.2, 12.39], [2.19, 7.75, 12.4], [0.0, 9.29, 12.38], [2.19, 9.29, 14.56], [0.0, 10.84, 14.56], [2.19, 6.2, 14.56], [4.38, 6.2, 16.75], [2.19, 7.74, 16.75], [0.0, 9.29, 16.75], [-2.19, 3.1, 18.94], [-0.0, 4.65, 18.94], [2.19, 6.2, 18.94], [0.0, 6.2, 21.14], [2.19, 7.74, 21.14], [-0.0, 3.1, 21.14], [2.19, 9.29, 23.33], [0.0, 10.84, 23.33], [2.19, 6.2, 23.33], [-0.0, 6.19, 25.5], [2.19, 7.75, 25.49], [-0.0, 9.29, 25.5], [2.16, 9.3, 27.72], [-0.0, 10.82, 27.69], [2.19, 6.2, 27.66], [0.02, 6.24, 29.82], [2.17, 7.72, 29.81], [-0.01, 9.28, 29.95], [-0.08, 3.37, 52.61], [2.11, 8.29, 51.83], [-2.12, 8.23, 51.87], [0.08, 9.64, 52.66], [2.34, 6.27, 50.21], [0.0, 10.79, 50.27], [0.0, 4.71, 50.12], [-2.34, 6.24, 49.95], [-0.11, 9.39, 48.01], [-2.18, 7.81, 47.86], [2.2, 7.8, 47.86], [0.13, 3.19, 47.74], [-2.06, 6.28, 45.73], [0.01, 4.71, 45.61], [0.01, 10.9, 45.61], [2.08, 6.29, 45.49], [-0.11, 3.19, 43.48], [2.2, 7.81, 43.36], [-2.18, 7.8, 43.36], [0.13, 9.38, 43.24], [2.32, 6.28, 41.23], [0.01, 10.91, 41.11], [0.01, 4.71, 41.11], [-2.3, 6.29, 40.99], [-0.11, 9.38, 38.98], [-2.18, 7.81, 38.86], [2.2, 7.8, 38.86], [0.13, 3.19, 38.74], [-2.06, 6.3, 36.73], [0.02, 4.75, 36.67], [0.01, 10.91, 36.63], [2.09, 6.29, 36.48], [-0.13, 3.14, 34.6], [2.19, 7.76, 34.31], [-2.17, 7.82, 34.36], [0.14, 9.38, 34.28], [2.29, 6.48, 32.02], [-0.08, 10.9, 32.22], [0.08, 4.64, 32.3], [-2.28, 6.32, 31.95]], "relaxed_positions_A": [[-0.0, 0.11, 8.13], [-2.19, 7.84, 8.2], [0.0, 9.36, 7.82], [-2.19, 9.29, 10.15], [0.0, 4.64, 10.19], [-2.19, 6.18, 10.23], [0.0, 0.0, 12.39], [-2.19, 7.75, 12.4], [0.0, 3.1, 12.38], [2.19, 3.1, 14.56], [0.0, 4.65, 14.56], [-2.19, 6.2, 14.56], [0.0, 6.2, 16.75], [-2.19, 7.74, 16.75], [0.0, 3.1, 16.75], [2.19, 3.1, 18.94], [0.0, 10.84, 18.94], [-2.19, 6.2, 18.94], [0.0, 0.0, 21.14], [-2.19, 7.74, 21.14], [0.0, 9.29, 21.14], [2.19, 3.1, 23.33], [0.0, 4.65, 23.33], [-2.19, 6.2, 23.33], [-4.38, 6.2, 25.49], [-2.19, 7.74, 25.51], [0.0, 3.1, 25.52], [-2.16, 9.29, 27.72], [0.0, 4.65, 27.72], [-2.2, 6.19, 27.67], [4.35, 6.15, 29.84], [-2.18, 7.68, 29.85], [-0.0, 3.02, 29.84], [-0.0, 6.3, 8.13], [2.19, 7.84, 8.2], [0.0, 3.16, 7.82], [2.19, 9.29, 10.15], [0.0, 10.83, 10.19], [2.19, 6.18, 10.23], [0.0, 6.2, 12.39], [2.19, 7.75, 12.4], [0.0, 9.29, 12.38], [2.19, 9.29, 14.56], [0.0, 10.84, 14.56], [2.19, 6.2, 14.56], [4.38, 6.2, 16.75], [2.19, 7.74, 16.75], [0.0, 9.29, 16.75], [-2.19, 3.1, 18.94], [0.0, 4.65, 18.94], [2.19, 6.2, 18.94], [0.0, 6.2, 21.14], [2.19, 7.74, 21.14], [0.0, 3.1, 21.14], [2.19, 9.29, 23.33], [0.0, 10.84, 23.33], [2.19, 6.2, 23.33], [-0.0, 6.19, 25.5], [2.19, 7.74, 25.5], [-0.0, 9.3, 25.5], [2.15, 9.29, 27.71], [-0.0, 10.84, 27.69], [2.2, 6.19, 27.65], [0.02, 6.28, 29.8], [2.18, 7.7, 29.82], [0.0, 9.3, 29.95], [-0.07, 3.36, 52.63], [2.12, 8.27, 51.85], [-2.12, 8.22, 51.88], [0.09, 9.63, 52.68], [2.35, 6.25, 50.23], [0.01, 10.78, 50.29], [0.01, 4.7, 50.14], [-2.33, 6.23, 49.97], [-0.1, 9.38, 48.03], [-2.17, 7.8, 47.88], [2.21, 7.79, 47.88], [0.14, 3.18, 47.76], [-2.06, 6.27, 45.75], [0.02, 4.7, 45.63], [0.02, 10.89, 45.63], [2.09, 6.27, 45.51], [-0.1, 3.18, 43.5], [2.21, 7.8, 43.38], [-2.17, 7.79, 43.38], [0.14, 9.37, 43.26], [2.32, 6.27, 41.25], [0.02, 10.9, 41.13], [0.02, 4.69, 41.13], [-2.29, 6.27, 41.01], [-0.1, 9.37, 39.0], [-2.17, 7.8, 38.88], [2.21, 7.79, 38.88], [0.14, 3.18, 38.76], [-2.06, 6.29, 36.75], [0.02, 4.74, 36.68], [0.01, 10.89, 36.64], [2.1, 6.29, 36.5], [-0.12, 3.13, 34.63], [2.2, 7.74, 34.31], [-2.17, 7.79, 34.37], [0.14, 9.37, 34.29], [2.27, 6.48, 32.03], [-0.09, 10.9, 32.24], [0.09, 4.62, 32.3], [-2.26, 6.31, 31.96]], "largest_force_eV_per_A": 0.047}, "notes_on_the_results": {"warnings": ["The slab of ZnSnSb₂ carries a field, by which its levels are put 0.16 eV lower at the interface than in its middle. The values are less sure for that.", "r²SCAN all but closes ZnSnSb₂'s gap, so its edges are less sure.", "In r²SCAN's narrower gaps the two crystals' bands overlap, so charge that passes between them may make the offsets too small."]}, "run_times": ["structure search with the learned potential PET-MAD and D3 (106 atoms): 141 s on 16 vCPUs (AMD EPYC).", "r²SCAN+rVV10 potentials and edges of a bulk crystal in our DFT code, 2 runs (3 to 8 atoms): 10 s each on 16 vCPUs (AMD EPYC).", "HSE06 band edges of a bulk crystal in our DFT code, 2 runs (3 to 8 atoms): 7 to 34 s each on 16 vCPUs (AMD EPYC, Intel Xeon).", "r²SCAN+rVV10 relaxation of a slab in our DFT code, 3 runs (40 to 106 atoms): 37 to 171 s each on 16 vCPUs (AMD EPYC, Intel Xeon).", "r²SCAN+rVV10 single point of a slab in our DFT code, 3 runs (40 to 106 atoms): 68 to 306 s each on 16 vCPUs (Intel Xeon)."]}